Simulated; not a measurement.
{"series": "Wet etching by HF₂⁻ with NH₄⁺, with 3 further water molecules: Si–H, with H or F on the centre", "what_changes": "the number of F groups on the centre", "about": "These values are gathered from the members' own records, and the series may have further members that aren't given here. A pair of members is compared in the methods that have both. The methods disagree on it if two put it in opposite orders, each by more than any stated margin, and it's otherwise too close to tell if one is within that margin. Signs are counted likewise. A percentage is null where the mean size is within the margin. Agreement between methods doesn't show that they're right.", "quantities": [{"quantity": "the free-energy barrier at 25 °C, in kJ/mol, as the largest rise from the separate reactants, their complex or an intermediate", "methods_and_checks": ["Each cluster is a free molecule, whose name gives the bond that breaks after a dash, or as atoms 1 and 2 of its SMILES, and one step's rate isn't a film's etch rate. The functionals' values are def2-TZVPD single points by PySCF 2.15.1, in SMD water unless another continuum is named, on B3LYP-D4's structures, which a learned potential proposed, and with B3LYP-D4's vibrations. Any CCSD(T) is Psi4 1.11's DLPNO, with MP2's correction to the basis limit and ωB97M-V's solvation. The separate reactants are the cluster alone, and the etchant with its waters, each at 1 mol/L but for water, which is pure. Every method's barrier is along the path whose top is the lowest found by ωB97M-V, though it may start from a minimum beside that path, and every method's highest free energy is on that same path, which needn't be the lowest by the other methods. These calculations missed their check against measurements. ωB97M-V's barriers are 13 kJ/mol (17%) off on average for molecules in water, and order 49 of 53 clearly different pairs rightly, but its differences are about as far off as the measured ones are large. Against films' etch rates it's 27 kJ/mol (30%) off for Si, Ge and their compounds, and 44 (54%) too low for metals' oxides. It orders only 24 of 35 clear pairs of films rightly, and wrongly makes nitride faster than silica in dilute HF, and Ge slower than Si in H₂O₂.", "The etchant's parts start together, and the cost of bringing them together from a dilute bath is left out."], "members": [{"member": "SiH₃–H", "note": "Associative. Its zero leaves out the coming together of HF₂⁻ and NH₄⁺ from a dilute bath, whose free energy is +11 kJ/mol by ωB97M-V at 1 mol/L, from three waters round each.", "ωB97M-V": 71.8, "PBE0-D3(BJ)": 68.0, "r²SCAN-D4": 67.1, "LC-ωPBE-D3(BJ)": 73.8, "CCSD(T)": 80.4, "ωB97M-V in C-PCM": 76.2}, {"member": "SiF₃–H", "note": "Associative. Its zero leaves out the coming together of HF₂⁻ and NH₄⁺ from a dilute bath, whose free energy is +11 kJ/mol by ωB97M-V at 1 mol/L, from three waters round each. Its record lists a doubt.", "ωB97M-V": 31.7, "PBE0-D3(BJ)": 33.8, "r²SCAN-D4": 29.2, "LC-ωPBE-D3(BJ)": 33.1, "CCSD(T)": 37.0, "ωB97M-V in C-PCM": 36.6}], "agreement": {"margin": 4.0, "all methods": {"on_each_member's_sign": {"agree": 2, "disagree": 0}, "on_each_pair's_order": {"agree": 1, "disagree": 0}}, "PBE0-D3(BJ) against ωB97M-V": {"on_each_member's_sign": {"agree": 2, "disagree": 0}, "on_each_pair's_order": {"agree": 1, "disagree": 0}, "mean_difference": -0.85, "mean_absolute_difference_as_percent_of_the_mean_size": 5.7, "mean_absolute_difference_in_changes_between_members_as_percent_of_their_mean_size": 14.7}, "r²SCAN-D4 against ωB97M-V": {"on_each_member's_sign": {"agree": 2, "disagree": 0}, "on_each_pair's_order": {"agree": 1, "disagree": 0}, "mean_difference": -3.6, "mean_absolute_difference_as_percent_of_the_mean_size": 7.0, "mean_absolute_difference_in_changes_between_members_as_percent_of_their_mean_size": 5.5}, "LC-ωPBE-D3(BJ) against ωB97M-V": {"on_each_member's_sign": {"agree": 2, "disagree": 0}, "on_each_pair's_order": {"agree": 1, "disagree": 0}, "mean_difference": 1.7, "mean_absolute_difference_as_percent_of_the_mean_size": 3.3, "mean_absolute_difference_in_changes_between_members_as_percent_of_their_mean_size": 1.5}, "CCSD(T) against ωB97M-V": {"on_each_member's_sign": {"agree": 2, "disagree": 0}, "on_each_pair's_order": {"agree": 1, "disagree": 0}, "mean_difference": 6.95, "mean_absolute_difference_as_percent_of_the_mean_size": 13.4, "mean_absolute_difference_in_changes_between_members_as_percent_of_their_mean_size": 8.2}, "ωB97M-V in C-PCM against ωB97M-V": {"on_each_member's_sign": {"agree": 2, "disagree": 0}, "on_each_pair's_order": {"agree": 1, "disagree": 0}, "mean_difference": 4.65, "mean_absolute_difference_as_percent_of_the_mean_size": 9.0, "mean_absolute_difference_in_changes_between_members_as_percent_of_their_mean_size": 1.2}}}, {"quantity": "the path's highest free energy above the separate reactants at 25 °C, in kJ/mol", "methods_and_checks": ["Each cluster is a free molecule, whose name gives the bond that breaks after a dash, or as atoms 1 and 2 of its SMILES, and one step's rate isn't a film's etch rate. The functionals' values are def2-TZVPD single points by PySCF 2.15.1, in SMD water unless another continuum is named, on B3LYP-D4's structures, which a learned potential proposed, and with B3LYP-D4's vibrations. Any CCSD(T) is Psi4 1.11's DLPNO, with MP2's correction to the basis limit and ωB97M-V's solvation. The separate reactants are the cluster alone, and the etchant with its waters, each at 1 mol/L but for water, which is pure. Every method's barrier is along the path whose top is the lowest found by ωB97M-V, though it may start from a minimum beside that path, and every method's highest free energy is on that same path, which needn't be the lowest by the other methods. These calculations missed their check against measurements. ωB97M-V's barriers are 13 kJ/mol (17%) off on average for molecules in water, and order 49 of 53 clearly different pairs rightly, but its differences are about as far off as the measured ones are large. Against films' etch rates it's 27 kJ/mol (30%) off for Si, Ge and their compounds, and 44 (54%) too low for metals' oxides. It orders only 24 of 35 clear pairs of films rightly, and wrongly makes nitride faster than silica in dilute HF, and Ge slower than Si in H₂O₂.", "The etchant's parts start together, and the cost of bringing them together from a dilute bath is left out."], "members": [{"member": "SiH₃–H", "ωB97M-V": 71.8, "PBE0-D3(BJ)": 68.0, "r²SCAN-D4": 67.1, "LC-ωPBE-D3(BJ)": 73.8, "CCSD(T)": 80.4, "ωB97M-V in C-PCM": 76.2}, {"member": "SiF₃–H", "ωB97M-V": 31.7, "PBE0-D3(BJ)": 33.8, "r²SCAN-D4": 29.2, "LC-ωPBE-D3(BJ)": 33.1, "CCSD(T)": 37.0, "ωB97M-V in C-PCM": 36.6}], "agreement": {"margin": 4.0, "all methods": {"on_each_member's_sign": {"agree": 2, "disagree": 0}, "on_each_pair's_order": {"agree": 1, "disagree": 0}}, "PBE0-D3(BJ) against ωB97M-V": {"on_each_member's_sign": {"agree": 2, "disagree": 0}, "on_each_pair's_order": {"agree": 1, "disagree": 0}, "mean_difference": -0.85, "mean_absolute_difference_as_percent_of_the_mean_size": 5.7, "mean_absolute_difference_in_changes_between_members_as_percent_of_their_mean_size": 14.7}, "r²SCAN-D4 against ωB97M-V": {"on_each_member's_sign": {"agree": 2, "disagree": 0}, "on_each_pair's_order": {"agree": 1, "disagree": 0}, "mean_difference": -3.6, "mean_absolute_difference_as_percent_of_the_mean_size": 7.0, "mean_absolute_difference_in_changes_between_members_as_percent_of_their_mean_size": 5.5}, "LC-ωPBE-D3(BJ) against ωB97M-V": {"on_each_member's_sign": {"agree": 2, "disagree": 0}, "on_each_pair's_order": {"agree": 1, "disagree": 0}, "mean_difference": 1.7, "mean_absolute_difference_as_percent_of_the_mean_size": 3.3, "mean_absolute_difference_in_changes_between_members_as_percent_of_their_mean_size": 1.5}, "CCSD(T) against ωB97M-V": {"on_each_member's_sign": {"agree": 2, "disagree": 0}, "on_each_pair's_order": {"agree": 1, "disagree": 0}, "mean_difference": 6.95, "mean_absolute_difference_as_percent_of_the_mean_size": 13.4, "mean_absolute_difference_in_changes_between_members_as_percent_of_their_mean_size": 8.2}, "ωB97M-V in C-PCM against ωB97M-V": {"on_each_member's_sign": {"agree": 2, "disagree": 0}, "on_each_pair's_order": {"agree": 1, "disagree": 0}, "mean_difference": 4.65, "mean_absolute_difference_as_percent_of_the_mean_size": 9.0, "mean_absolute_difference_in_changes_between_members_as_percent_of_their_mean_size": 1.2}}}]}